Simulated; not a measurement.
{"formula": "FrTaF6", "space_group": "R-3", "property": "orbital make-up of the electronic states", "method": {"name": "r²SCAN, with Löwdin's projections of the states", "program": "our DFT code", "known_error": "In our tests on 61 crystals, our DFT code and VASP agreed within 0.05 eV on a centre and 1 point on a share nine times in ten, but another choice of orbitals often changes a share by 10 to 60% of itself, and typically moves a centre by 0.1 eV, or by 0.3 for an early metal's d and 0.7 for a metal's p."}, "notes": ["Our DFT code projects the states on free atoms' orbitals, made orthogonal by Löwdin's method, and our own script averages over energy, so counts and shares are approximate.", "A shell's centre is the mean energy of the middle 80% of its filled states, over all its element's atoms, and its marks are the means around their 10% and 90% points. Its count includes its share of the bonds, so a formally empty shell has one too.", "What a shell has below the lowest energy that is counted, as in the 2s bands of N, O and F, is left out, so its count can be short.", "Energies are from the valence-band top, and states are counted down to −12 eV. A shell may have gaps between its marks, so its centre is a mean and needn't be a level. Weight in a distant band can pull a mark far out, and the centre too.", "The shares of the highest filled and the lowest empty state are means over any states that are degenerate with them. Those within 0.3 eV can differ, since a flatter band nearby can outweigh that state.", "The rest of the states lies in shells that aren't named, such as most elements' outer s, or in no orbital, as between the atoms. Most metals' empty p shells aren't projected on, so their neighbours' counts and shares take in part of that weight.", "These states are calculated without spin–orbit coupling, which would split Ta 5d.", "The remaining notes are on the crystal's structure and ground state.", "Nearly all the compounds of Fr from which the hull is built are copies of like elements' compounds, so a missing competing phase is likelier than usual.", "The gap of a halide in r²SCAN is typically 25 to 35% too narrow, by our tests.", "With spin–orbit coupling a gap in r²SCAN is usually too narrow, so it needn't be nearer the real one than the gap without."], "structure": {"cell": {"a": 7.99, "c": 8.283}, "sites": [["Fr", "3a", 0, 0, 0], ["Ta", "3b", 0, 0, 0.5], ["F", "18f", 0.0471, 0.2127, 0.635]], "relaxed_in": "r²SCAN", "starting_structure": "a guess, made by putting other elements into another crystal's structure, with its cell estimated from like compounds, by learned potentials and a fit to DFT's volumes"}, "values": {"filled_shells": {"Ta 5d": {"electrons_per_atom": 2.0, "centre_eV": -2.64, "lower_mark_eV": -3.3, "upper_mark_eV": -1.9}, "F 2p": {"electrons_per_atom": 5.5, "centre_eV": -1.13, "lower_mark_eV": -2.9, "upper_mark_eV": -0.1}}, "shares_within_0.3_eV_of_the_valence_band_top_percent": {"F 2p": 96, "the rest": 4}, "shares_within_0.3_eV_of_the_conduction_band_bottom_percent": {"Ta 5d": 73, "F 2p": 22, "the rest": 5}, "shares_of_the_highest_filled_state_percent": {"F 2p": 94, "the rest": 6}, "shares_of_the_lowest_empty_state_percent": {"Ta 5d": 73, "F 2p": 21, "the rest": 7}}, "ground_state": {"method": "r²SCAN", "program": "our DFT code", "energy_above_hull_meV_per_atom": 0, "magnetic_order": "none"}, "run_times": {"this_property": ["Our DFT code, r²SCAN single point with density of states (8 atoms, 5×5×5 k-mesh, 11×11×11 k-mesh for the density of states): 13 s on 16 vCPUs (Intel Xeon)."]}}